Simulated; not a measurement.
{"material": "P2/c LuTaO₄(010) on I4₁/a BaWO₄(101)", "family": "junctions of semiconductors and insulators", "design": {"substrate": "BaWO4", "film": "LuTaO4", "fit": 1}, "method": "One abrupt interface between two stoichiometric slabs in vacuum, at 0 K, with the film strained to the substrate. Indices are on the axes of each space group's standard setting. Each crystal was relaxed beforehand in r²SCAN+rVV10 in VASP. The learned potential PET-MAD ranked its faces and endings, and with D3 chose the arrangement, and but for magnetic metals and some other magnets set the film's thinning and inner displacements and each slab's far face, which DFT holds as they are. r²SCAN+rVV10 in our DFT code (PAW, 480 eV, dipole correction) relaxed up to 6 Å on each side of the interface, and the same atoms of each slab alone, for up to three pairs of endings. The values are those of the pair with the highest work of separation less the cost of its two cuts, which is the potential's less what the bare slabs gain in DFT. Band edges are those of the unstrained bulk crystals in HSE06, plus any spin–orbit shift from r²SCAN in VASP, lined up by the atoms' potentials in each slab's middle, and followed to the interface along any field there.", "check_against_measurements": {"summary": "The valence offsets were compared with published measurements on 103 pairs, whatever face was measured, and the conduction offsets on 40, many of them derived from measured gaps. They were 0.91 and 0.93 eV off (root mean square). Half of the valence offsets were within 0.38 eV, but 19 missed by over 1 eV, and the worst by 3.9 eV. Sorted afterwards, those with a face that is said to be made neutral by a partly filled plane, or with a warning of a field, did no better than predicting no change, and those with a gap of over 6 eV were about 1.2 eV off. The work and the dipole are unchecked. About a fifth of the library was added after this comparison: most of its magnets, ordered alloys and semimetals, every crystal of over 24 atoms, and those with Pr, Nd or a noble gas.", "properties": {"valence offset": {"bar": "missed, with a mean error in a change of 0.92 eV, against a bar of 0.35 and 1.76 for predicting no change", "least_change_taken_as_resolved": "0.95 eV"}, "conduction offset": {"bar": "missed, with a mean error in a change of 0.70 eV, against a bar of 0.35 and 1.42 for predicting no change", "least_change_taken_as_resolved": "0.95 eV"}}}, "known_limit": "Where our DFT code holds a lanthanide's 4f shell in the core, it uses pslibrary's PAW files with an added f projector. That projector was set by agreement with VASP, so a repeat in VASP isn't wholly independent. Our DFT code often warns that a k-mesh, which is shifted off Γ, lacks the crystal's symmetry. For 107 bulk crystals with that warning, the HSE06 gaps were within 0.1 eV of VASP's. Its effect on the slabs is untested.", "warnings": ["The 4f electrons of Lu are held in the core, as for a trivalent atom, by pslibrary's PAW files with an added f projector that was set by agreement with VASP.", "Nothing tests how far the two crystals would react in time, or whether this interface could be grown. Other faces, endings or oxygen contents can give very different values."], "substrate": {"formula": "BaWO4", "space_group": "I4_1/a", "lattice_lengths_A": [5.609, 5.609, 12.56], "face": "(101)", "cells_in_the_ending": 1, "outer_planes_before_relaxing": "BaO, O at 0.5 Å, O at 1.0 Å, WO at 1.4 Å", "on_the_relaxed_bare_face": "each element's outermost atom lies at a depth of 0.0 Å for O, 0.1 Å for Ba and 1.1 Å for W", "hse06_gap_eV": 6.22, "r2scan_rvv10_gap_without_spin_orbit_coupling_eV": 5.19, "spin_orbit_coupling_included": true, "bare_ionisation_energy_eV": 6.62, "bare_electron_affinity_eV": 0.41}, "film": {"formula": "LuTaO4", "space_group": "P2/c", "lattice_lengths_A": [5.021, 5.373, 5.188], "face": "(010)", "cells_in_the_ending": 1, "outer_planes_before_relaxing": "O₂, Lu at 0.8 Å, Ta at 1.2 Å, O₂ at 1.9 Å", "on_the_relaxed_bare_face": "each element's outermost atom lies at a depth of 0.0 Å for O, 1.0 Å for Lu and 1.1 Å for Ta", "note": "The lattice lengths are the unstrained crystal's, and the bare levels the strained film's.", "hse06_gap_eV": 5.71, "r2scan_rvv10_gap_without_spin_orbit_coupling_eV": 4.63, "spin_orbit_coupling_included": true, "bare_ionisation_energy_eV": 8.82, "bare_electron_affinity_eV": 3.11}, "fit": "3 cells of LuTaO₄(010) on 2 of BaWO₄(101), with [10-1] along [11-1], in 77.2 Å² and 240 atoms; the film is strained by +1.5% and −2.2% in the plane and −0.6% along its normal", "values": {"valence_offset_eV": -0.17, "conduction_offset_eV": -0.68, "work_of_separation_J_per_m2": 0.6, "shortest_distance_across_A": 2.24, "interface_dipole_eV": 2.02, "alignment": "staggered (type II), with the lower conduction edge in LuTaO₄ and the higher valence edge in BaWO₄"}, "standard_errors": {}, "definitions": {"valence_offset_eV": "The film's valence edge less the substrate's.", "conduction_offset_eV": "The film's conduction edge less the substrate's.", "work_of_separation_J_per_m2": "The energy to part the interface into two relaxed slabs, with the film still strained.", "shortest_distance_across_A": "The shortest distance between an atom of the substrate and one of the film.", "interface_dipole_eV": "How far joining raises the film's levels against the substrate's, from where a common vacuum level puts them."}, "search": ["the learned potential PET-MAD, with D3's dispersion, relaxed 32 placings, and has a work of separation of 0.65 J/m² for this one", "BaWO₄ ends, before relaxing and in one cell of its face, in BaO, O at 0.5 Å, O at 1.0 Å, WO at 1.4 Å", "LuTaO₄ ends, before relaxing and in one cell of its face, in O₂, Lu at 0.8 Å, Ta at 1.2 Å, O₂ at 1.9 Å"], "other_endings": [], "bonding": "shortest distance across 2.24 Å (Lu–O, the film's atom first); contacts within 1.17 times their covalent radii and 0.7 Å of both atoms' shortest: Lu–O 2.6 per nm² at 2.24–2.30 Å, O–Ba 5.2 per nm² at 2.64–2.74 Å", "structure": {"cell_A": [[-2.805, 6.878, 0.0], [-8.414, -6.878, 0.0], [0.0, 0.0, 56.0]], "symbols": "Ba O O O W O O W O O O Ba Ba O O O W O O W O O O Ba Ba O O O W O O W O O O Ba Ba O O O W O O W O O O Ba Ba O O O W O O W O O O Ba Ba O O O W O O W O O O Ba Ba O O O W O O W O O O Ba Ba O O O W O O W O O O Ba O O Lu Ta O O O O Ta Lu O O O O Lu Ta O O O O Ta Lu O O O O Lu Ta O O O O Ta Lu O O O O Lu Ta O O O O Ta Lu O O O O Lu Ta O O O O Ta Lu O O O O Lu Ta O O O O Ta Lu O O O O Lu Ta O O O O Ta Lu O O O O Lu Ta O O O O Ta Lu O O O O Lu Ta O O O O Ta Lu O O O O Lu Ta O O O O Ta Lu O O O O Lu Ta O O O O Ta Lu O O O O Lu Ta O O O O Ta Lu O O", "substrate_atoms": 96, "positions_from_the_learned_potential_A": [[-2.73, 1.78, 7.23], [-6.67, -0.28, 7.11], [-2.18, 4.28, 7.45], [-7.75, -3.77, 8.01], [-2.76, 5.77, 8.21], [-4.17, -0.01, 8.48], [-1.34, 1.68, 9.42], [-8.42, -4.02, 9.62], [-6.34, -1.47, 9.79], [-9.11, -2.56, 10.37], [-4.3, 2.25, 10.67], [-2.8, -0.02, 10.89], [-2.8, 4.03, 12.17], [-1.3, 1.78, 12.39], [-10.5, -0.28, 12.68], [-7.7, -1.32, 13.14], [-8.41, -5.72, 13.45], [-4.31, 2.37, 13.7], [-9.71, -2.91, 14.49], [-8.41, -1.71, 14.73], [-0.72, 0.78, 15.04], [-9.13, -0.27, 15.51], [-7.12, -2.33, 15.8], [-2.8, 2.3, 16.01], [-2.8, 6.31, 17.29], [-9.71, -2.81, 17.51], [-7.7, -4.87, 17.8], [-2.09, 0.96, 18.26], [-8.41, -3.43, 18.58], [-7.12, -2.23, 18.82], [-9.71, -0.63, 19.61], [-2.8, 0.58, 19.86], [-9.13, -3.82, 20.17], [-3.52, 2.02, 20.63], [-7.12, -0.04, 20.92], [-2.8, 4.59, 21.14], [-8.45, -5.13, 22.35], [-9.77, -0.54, 22.67], [-7.69, -2.55, 22.84], [-1.98, 3.22, 23.56], [-8.44, -1.17, 23.7], [-1.62, 0.12, 23.81], [-3.96, 1.75, 24.96], [-2.69, 2.99, 25.18], [-9.18, -1.53, 25.26], [-3.53, 4.45, 25.64], [-1.48, 2.52, 26.47], [-5.6, 0.02, 26.06], [-8.34, 1.78, 7.23], [-1.06, -0.28, 7.11], [-4.99, -2.6, 7.45], [-4.94, 3.11, 8.01], [-5.56, -1.11, 8.21], [-9.78, -0.01, 8.48], [-6.95, 1.68, 9.42], [-5.61, 2.86, 9.62], [-3.53, 5.41, 9.79], [-3.5, -2.56, 10.37], [-7.11, -4.63, 10.67], [-8.41, -0.02, 10.89], [-5.61, -2.85, 12.17], [-6.9, 1.78, 12.39], [-4.89, -0.28, 12.68], [-2.09, -1.32, 13.14], [-5.61, 1.16, 13.45], [-7.12, -4.51, 13.7], [-4.1, -2.91, 14.49], [-2.8, -1.71, 14.73], [-6.33, 0.78, 15.04], [-3.52, -0.27, 15.51], [-4.31, 4.55, 15.8], [-5.61, -4.57, 16.01], [-5.61, -0.56, 17.29], [-4.1, -2.81, 17.51], [-4.89, 2.01, 17.8], [-7.7, 0.96, 18.26], [-5.61, 3.45, 18.58], [-4.31, 4.65, 18.82], [-4.1, -0.63, 19.61], [-8.41, 0.58, 19.86], [-6.33, 3.06, 20.17], [-6.33, -4.86, 20.63], [-1.51, -0.04, 20.92], [-5.61, -2.29, 21.14], [-5.58, 1.74, 22.48], [-4.28, -0.6, 22.82], [-4.95, 4.31, 22.91], [-4.67, -3.81, 23.85], [-2.86, -1.16, 23.76], [-7.22, 0.11, 23.96], [-7.18, -4.98, 24.65], [-5.8, -4.0, 25.21], [-3.39, -1.39, 25.43], [-6.4, -2.4, 25.58], [-7.98, 2.02, 26.68], [-0.09, 0.03, 25.92], [-3.77, 0.64, 48.89], [-0.95, 1.62, 48.89], [-5.63, -0.02, 47.94], [-2.36, 1.13, 47.82], [-6.4, 1.75, 47.01], [-2.98, 2.79, 47.01], [-0.67, 1.6, 46.24], [-4.03, 0.65, 46.24], [-4.69, 2.27, 45.46], [-1.42, 3.42, 45.2], [-3.41, 3.02, 44.32], [-5.96, 1.53, 44.32], [-3.63, 0.41, 43.52], [-1.07, 1.84, 43.52], [-5.62, -0.02, 42.64], [-2.35, 1.12, 42.37], [-6.42, 1.78, 41.54], [-2.95, 2.76, 41.54], [-9.02, -5.26, 40.92], [-4.08, 0.64, 40.91], [-4.69, 2.27, 40.09], [-1.41, 3.42, 39.82], [-3.4, 2.99, 38.93], [-5.97, 1.56, 38.93], [-3.63, 0.41, 38.18], [-1.07, 1.84, 38.19], [-5.62, -0.02, 37.3], [-2.35, 1.12, 37.03], [-6.42, 1.78, 36.2], [-2.95, 2.76, 36.2], [-9.02, -5.26, 35.58], [-4.08, 0.64, 35.57], [-4.69, 2.27, 34.75], [-1.41, 3.42, 34.48], [-3.4, 2.99, 33.59], [-5.97, 1.56, 33.59], [-3.59, 0.37, 32.77], [-1.09, 1.91, 32.74], [-5.61, -0.01, 31.94], [-2.35, 1.14, 31.6], [-6.27, 1.8, 30.9], [-3.18, 2.73, 30.91], [-0.78, 1.71, 29.99], [-3.94, 0.56, 30.11], [-4.7, 2.24, 29.41], [-1.4, 3.31, 28.64], [-3.47, 2.84, 28.21], [-5.93, 1.47, 28.27], [-5.64, -3.95, 48.89], [-5.62, 3.92, 48.89], [-7.5, -4.61, 47.94], [-7.03, 3.42, 47.82], [-8.27, -2.83, 47.01], [-4.85, -1.79, 47.01], [-5.34, 3.9, 46.24], [-5.9, -3.94, 46.24], [-6.56, -2.31, 45.46], [-3.29, -1.17, 45.2], [-5.28, -1.57, 44.32], [-7.83, -3.06, 44.32], [-5.5, -4.17, 43.52], [-5.74, 4.13, 43.52], [-7.49, -4.61, 42.64], [-7.02, 3.42, 42.37], [-8.29, -2.8, 41.54], [-4.82, -1.82, 41.54], [-5.28, 3.91, 40.92], [-5.95, -3.95, 40.91], [-6.55, -2.31, 40.09], [-3.28, -1.17, 39.82], [-5.27, -1.6, 38.93], [-7.84, -3.02, 38.93], [-5.5, -4.17, 38.18], [-5.74, 4.13, 38.19], [-7.49, -4.61, 37.3], [-7.02, 3.42, 37.03], [-8.29, -2.8, 36.2], [-4.82, -1.82, 36.2], [-5.28, 3.91, 35.58], [-5.95, -3.95, 35.57], [-6.55, -2.31, 34.75], [-3.28, -1.17, 34.48], [-5.27, -1.6, 33.59], [-7.84, -3.02, 33.59], [-5.49, -4.22, 32.74], [-5.78, 4.18, 32.76], [-7.49, -4.59, 31.92], [-4.23, -3.46, 31.6], [-7.99, -2.75, 30.88], [-4.95, -1.81, 30.86], [-5.42, 3.95, 30.08], [-5.8, -3.97, 29.99], [-6.55, -2.25, 29.31], [-3.27, -1.18, 29.12], [-5.16, -1.61, 28.21], [-7.84, -2.82, 28.16], [-10.32, -1.66, 48.89], [-7.49, -0.67, 48.89], [-3.76, 4.56, 47.94], [-8.9, -1.17, 47.82], [-1.73, -0.54, 47.01], [-9.52, 0.5, 47.01], [-7.21, -0.69, 46.24], [-2.16, 5.23, 46.24], [-2.82, 6.86, 45.46], [-7.96, 1.13, 45.2], [-9.96, 0.73, 44.32], [-1.29, -0.77, 44.32], [-10.18, -1.88, 43.52], [-7.61, -0.45, 43.52], [-3.75, 4.56, 42.64], [-8.89, -1.17, 42.37], [-1.74, -0.51, 41.54], [-9.49, 0.47, 41.54], [-7.15, -0.68, 40.92], [-2.21, 5.22, 40.91], [-2.82, 6.86, 40.09], [-7.96, 1.12, 39.82], [-9.95, 0.7, 38.93], [-1.3, -0.73, 38.93], [-10.18, -1.88, 38.18], [-7.61, -0.45, 38.19], [-3.75, 4.56, 37.3], [-8.89, -1.17, 37.03], [-1.74, -0.51, 36.2], [-9.49, 0.47, 36.2], [-7.15, -0.68, 35.58], [-2.21, 5.22, 35.57], [-2.82, 6.86, 34.75], [-7.96, 1.12, 34.48], [-9.95, 0.7, 33.59], [-1.3, -0.73, 33.59], [-10.13, -1.95, 32.68], [-7.65, -0.39, 32.69], [-3.76, 4.54, 31.95], [-8.88, -1.17, 31.52], [-1.59, -0.52, 30.88], [-9.74, 0.45, 30.85], [-7.35, -0.56, 29.93], [-10.47, -1.8, 29.91], [-2.84, 6.81, 29.41], [-8.04, 1.24, 28.82], [-10.0, 0.5, 28.17], [-1.4, -0.54, 28.21]], "relaxed_positions_A": [[-2.73, 1.78, 7.23], [-6.67, -0.28, 7.11], [-2.18, 4.28, 7.45], [-7.75, -3.77, 8.01], [-2.76, 5.77, 8.21], [-4.17, -0.01, 8.48], [-1.34, 1.68, 9.42], [-8.42, -4.02, 9.62], [-6.34, -1.47, 9.79], [-9.11, -2.56, 10.37], [-4.3, 2.25, 10.67], [-2.8, -0.02, 10.89], [-2.8, 4.03, 12.17], [-1.3, 1.78, 12.39], [-10.5, -0.28, 12.68], [-7.7, -1.32, 13.14], [-8.41, -5.72, 13.45], [-4.31, 2.37, 13.7], [-9.71, -2.91, 14.49], [-8.41, -1.71, 14.73], [-0.72, 0.78, 15.04], [-9.13, -0.27, 15.51], [-7.12, -2.33, 15.8], [-2.8, 2.3, 16.01], [-2.8, 6.31, 17.29], [-9.71, -2.81, 17.51], [-7.7, -4.87, 17.8], [-2.09, 0.96, 18.26], [-8.41, -3.43, 18.58], [-7.12, -2.23, 18.82], [-9.71, -0.63, 19.61], [-2.8, 0.58, 19.86], [-9.13, -3.82, 20.17], [-3.52, 2.02, 20.63], [-7.12, -0.04, 20.92], [-2.8, 4.59, 21.14], [-8.45, -5.12, 22.34], [-9.78, -0.53, 22.67], [-7.69, -2.54, 22.84], [-1.97, 3.22, 23.58], [-8.44, -1.15, 23.69], [-1.63, 0.14, 23.81], [-3.96, 1.75, 24.98], [-2.69, 2.99, 25.19], [-9.16, -1.5, 25.26], [-3.51, 4.47, 25.63], [-1.46, 2.52, 26.47], [-5.61, -0.0, 26.02], [-8.34, 1.78, 7.23], [-1.06, -0.28, 7.11], [-4.99, -2.6, 7.45], [-4.94, 3.11, 8.01], [-5.56, -1.11, 8.21], [-9.78, -0.01, 8.48], [-6.95, 1.68, 9.42], [-5.61, 2.86, 9.62], [-3.53, 5.41, 9.79], [-3.5, -2.56, 10.37], [-7.11, -4.63, 10.67], [-8.41, -0.02, 10.89], [-5.61, -2.85, 12.17], [-6.9, 1.78, 12.39], [-4.89, -0.28, 12.68], [-2.09, -1.32, 13.14], [-5.61, 1.16, 13.45], [-7.12, -4.51, 13.7], [-4.1, -2.91, 14.49], [-2.8, -1.71, 14.73], [-6.33, 0.78, 15.04], [-3.52, -0.27, 15.51], [-4.31, 4.55, 15.8], [-5.61, -4.57, 16.01], [-5.61, -0.56, 17.29], [-4.1, -2.81, 17.51], [-4.89, 2.01, 17.8], [-7.7, 0.96, 18.26], [-5.61, 3.45, 18.58], [-4.31, 4.65, 18.82], [-4.1, -0.63, 19.61], [-8.41, 0.58, 19.86], [-6.33, 3.06, 20.17], [-6.33, -4.86, 20.63], [-1.51, -0.04, 20.92], [-5.61, -2.29, 21.14], [-5.59, 1.75, 22.48], [-4.28, -0.59, 22.81], [-4.94, 4.31, 22.91], [-4.65, -3.81, 23.84], [-2.85, -1.16, 23.75], [-7.22, 0.14, 23.94], [-7.16, -4.99, 24.61], [-5.8, -4.01, 25.19], [-3.4, -1.41, 25.41], [-6.41, -2.42, 25.55], [-7.99, 2.01, 26.68], [-0.08, 0.06, 25.89], [-3.77, 0.63, 48.8], [-0.94, 1.62, 48.8], [-5.63, -0.03, 47.85], [-2.35, 1.12, 47.73], [-6.4, 1.74, 46.92], [-2.98, 2.79, 46.91], [-0.67, 1.6, 46.15], [-4.03, 0.64, 46.15], [-4.68, 2.27, 45.36], [-1.41, 3.41, 45.11], [-3.41, 3.01, 44.23], [-5.96, 1.52, 44.23], [-3.63, 0.4, 43.43], [-1.06, 1.83, 43.43], [-5.62, -0.03, 42.54], [-2.35, 1.12, 42.27], [-6.41, 1.77, 41.45], [-2.94, 2.75, 41.45], [-9.02, -5.27, 40.82], [-4.08, 0.63, 40.82], [-4.68, 2.26, 39.99], [-1.41, 3.41, 39.72], [-3.4, 2.98, 38.84], [-5.97, 1.55, 38.83], [-3.63, 0.4, 38.09], [-1.06, 1.83, 38.09], [-5.62, -0.03, 37.2], [-2.35, 1.12, 36.93], [-6.41, 1.77, 36.11], [-2.94, 2.75, 36.11], [-9.02, -5.27, 35.49], [-4.08, 0.63, 35.48], [-4.68, 2.26, 34.66], [-1.41, 3.41, 34.39], [-3.4, 2.98, 33.5], [-5.97, 1.55, 33.49], [-3.6, 0.35, 32.72], [-1.07, 1.9, 32.69], [-5.6, -0.02, 31.87], [-2.35, 1.14, 31.56], [-6.28, 1.78, 30.84], [-3.18, 2.72, 30.86], [-0.77, 1.7, 29.96], [-3.96, 0.55, 30.07], [-4.69, 2.23, 29.36], [-1.39, 3.29, 28.63], [-3.45, 2.83, 28.17], [-5.93, 1.47, 28.22], [-5.64, -3.96, 48.8], [-5.62, 3.91, 48.8], [-7.5, -4.61, 47.85], [-7.03, 3.41, 47.73], [-8.27, -2.84, 46.92], [-4.85, -1.8, 46.91], [-5.34, 3.89, 46.15], [-5.9, -3.95, 46.15], [-6.55, -2.32, 45.36], [-3.28, -1.17, 45.11], [-5.28, -1.57, 44.23], [-7.83, -3.07, 44.23], [-5.5, -4.18, 43.43], [-5.74, 4.13, 43.43], [-7.49, -4.61, 42.54], [-7.02, 3.41, 42.27], [-8.28, -2.81, 41.45], [-4.81, -1.83, 41.45], [-5.28, 3.9, 40.82], [-5.95, -3.96, 40.82], [-6.55, -2.32, 39.99], [-3.28, -1.18, 39.72], [-5.27, -1.6, 38.84], [-7.84, -3.03, 38.83], [-5.5, -4.18, 38.09], [-5.74, 4.13, 38.09], [-7.49, -4.61, 37.2], [-7.02, 3.41, 36.93], [-8.28, -2.81, 36.11], [-4.81, -1.83, 36.11], [-5.28, 3.9, 35.49], [-5.95, -3.96, 35.48], [-6.55, -2.32, 34.66], [-3.28, -1.18, 34.39], [-5.27, -1.6, 33.5], [-7.84, -3.03, 33.49], [-5.5, -4.24, 32.69], [-5.77, 4.18, 32.7], [-7.49, -4.6, 31.85], [-4.23, -3.47, 31.55], [-7.98, -2.76, 30.83], [-4.95, -1.82, 30.81], [-5.41, 3.94, 30.02], [-5.81, -3.99, 29.94], [-6.56, -2.26, 29.26], [-3.27, -1.18, 29.11], [-5.15, -1.62, 28.18], [-7.85, -2.85, 28.12], [-10.31, -1.66, 48.8], [-7.49, -0.68, 48.8], [-3.76, 4.56, 47.85], [-8.9, -1.17, 47.73], [-1.73, -0.55, 46.92], [-9.52, 0.49, 46.91], [-7.21, -0.69, 46.15], [-2.16, 5.22, 46.15], [-2.81, 6.85, 45.36], [-7.96, 1.12, 45.11], [-9.95, 0.72, 44.23], [-1.29, -0.77, 44.23], [-10.18, -1.89, 43.43], [-7.61, -0.46, 43.43], [-3.75, 4.56, 42.54], [-8.89, -1.18, 42.27], [-1.74, -0.52, 41.45], [-9.49, 0.46, 41.45], [-7.15, -0.68, 40.82], [-2.21, 5.21, 40.82], [-2.81, 6.85, 39.99], [-7.95, 1.12, 39.72], [-9.94, 0.69, 38.84], [-1.29, -0.74, 38.83], [-10.18, -1.89, 38.09], [-7.61, -0.46, 38.09], [-3.75, 4.56, 37.2], [-8.89, -1.18, 36.93], [-1.74, -0.52, 36.11], [-9.49, 0.46, 36.11], [-7.15, -0.68, 35.49], [-2.21, 5.21, 35.48], [-2.81, 6.85, 34.66], [-7.95, 1.12, 34.39], [-9.94, 0.69, 33.5], [-1.29, -0.74, 33.49], [-10.14, -1.97, 32.62], [-7.64, -0.38, 32.63], [-3.76, 4.54, 31.88], [-8.87, -1.18, 31.48], [-1.6, -0.53, 30.82], [-9.74, 0.43, 30.81], [-7.35, -0.57, 29.87], [-10.48, -1.82, 29.87], [-2.84, 6.8, 29.37], [-8.02, 1.23, 28.78], [-9.97, 0.47, 28.14], [-1.42, -0.52, 28.18]], "largest_force_eV_per_A": 0.036}, "run_times": ["structure search with the learned potential PET-MAD and D3 (240 atoms): 861 s on 16 vCPUs (AMD EPYC).", "r²SCAN+rVV10 potentials and edges of a bulk crystal in our DFT code (12 atoms): 6 s on 16 vCPUs (AMD EPYC).", "HSE06 band edges of a bulk crystal in our DFT code (12 atoms): 25 s on 16 vCPUs (Intel Xeon).", "r²SCAN+rVV10 potentials and edges of a bulk crystal in our DFT code (12 atoms): 5 s on 16 vCPUs (AMD EPYC).", "HSE06 band edges of a bulk crystal in our DFT code (12 atoms): 39 s on 16 vCPUs (AMD EPYC).", "r²SCAN+rVV10 relaxation of a slab in our DFT code, 3 runs (144 to 240 atoms): 402 to 3,673 s each on 16 vCPUs (AMD EPYC, Intel Xeon).", "r²SCAN+rVV10 single point of a slab in our DFT code, 2 runs (144 to 240 atoms): 324 to 1,060 s each on 16 vCPUs (AMD EPYC, Intel Xeon).", "r²SCAN+rVV10 relaxation of a slab in our DFT code (96 atoms): 158 s on 16 vCPUs (Intel Xeon).", "r²SCAN+rVV10 single point of a slab in our DFT code (96 atoms): 50 s on 16 vCPUs (AMD EPYC)."]}